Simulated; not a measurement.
{"reaction": "MoI4 + HCOOH → Mo(HCOO)I3 + HI", "what": "Protolysis in the gas: the HCOO of HCOOH takes the place of I on Mo, and that leaves with its H.", "abbreviations": {"HCOO": "formate"}, "about": "One reaction of two uncharged molecules in the gas. The first is a precursor for atomic layer or chemical vapour deposition, a fragment of one or the product of its earlier exchanges, and the other a co-reactant, etchant, by-product or radical that it may meet. Such reactions run where doses overlap, and are only analogues of those on a surface. The reaction was listed by rule, so the same pair may react faster in another way, and its molecules may never have been made. Each is taken as a monomer, though some, such as BH3 and many of Al's, dimerise. Formulas show which atoms are joined, and no multiple bonds.", "method": {"program": "PySCF 2.15.1, in Gaussian basis sets with density fitting. Elements beyond Kr have scalar-relativistic core potentials, and lighter ones no relativity.", "search": "The learned potential OrbMol-v2 searched each molecule's shapes, conformers and spins. It sought the path from random guesses with the bonds half made, and by drawing the free molecules together, and followed each saddle down on both sides. Isomers of one complex are taken to interconvert freely.", "structures": "The lowest few forms of each molecule and the lowest path's saddles were relaxed in ωB97X-D3(BJ), in def2-TZVP with def2-SVP on C and H. So were that path's intermediates, and the reactants' complex and the deepest one where the potential binds them by over 34 kJ/mol, in one whole spin. That functional also gave the harmonic vibrations (by finite differences), the dipoles, the Mayer bond orders and the Hirshfeld charges, whose free atoms are spherical, spin-restricted Hartree–Fock ones.", "energies": "Single points on those structures in def2-TZVPD, with no counterpoise correction. ωB97M-V is the main method, and each molecule has the spin that is lowest in it. Open shells are unrestricted, and so is a singlet saddle, pair's complex or molecule with a partly filled d shell, where ωB97X-D3(BJ) finds that lower. Those states were tested for stability only in that functional, from which the others start. The d⁰ molecules of Cr, Ru and Os were tested too, unless a doubt says otherwise, but are taken as open shells only where all four functionals prefer that by 8 kJ/mol or more, since exact exchange favours it. Other singlet molecules are restricted and untested. r²SCAN has no exact exchange, and usually puts barriers too low. Spin–orbit coupling is left out, but for the levels of free O, OH and halogen atoms, which are from separate first-order PBE0 runs in our DFT code.", "CCSD(T)": "On restricted Hartree–Fock orbitals with a frozen core, in def2-TZVPP, plus MP2's change on going to def2-QZVPP. It isn't extrapolated to a complete basis. Transition metals' outer s and p shells, and the d shells of Ga to Br and In to I, are correlated in these valence bases with no counterpoise correction, which overbinds their saddles and complexes (by up to 26 kJ/mol, or 39%, in a few tests in MP2).", "thermal_terms": "Ideal gases at 1 bar, of rigid rotors with unscaled harmonic vibrations, each in one conformer. The entropy of modes under about 100 cm⁻¹ is damped by Grimme's formula. All the methods share these terms.", "rates": "Transition-state theory from the free reactants over each saddle, with Eckart's tunnelling. That is in series with their meeting, as hard spheres 5 Å across, and with the products' parting, by detailed balance with such a meeting (or for a single product, with its falling apart at kT/h). They're forward rates, in the limit of high pressure, with any complex in a steady state. An error of 10 kJ/mol changes one eightfold at 300 °C. The shared entropies' error can be tenfold too, and isn't in the spread."}, "known_errors": ["Against measurements on small molecules, ωB97M-V missed three of our five marks. Its reaction enthalpies are off by 7 kJ/mol on average (8%) in 27 cases with no transition metal, which passed, and by 20 (24%) in 14 with one, which missed. Its 16 rates of abstraction are off threefold on average, which passed. Its 12 other rates are off twentyfold, and their changes between like cases by 106%, which missed. The worst are its only two of transition metals: Ti(NMe2)4 with NH3 is ten million times too slow, for no known reason, and Fe(CO)4 with H2, which changes spin, 20,000 times too fast. Its 20 activation energies are off by 7 kJ/mol (42%), which missed. In that order CCSD(T), which lacks that Ti case, is off by 6%, 16%, elevenfold, eightfold and 21%. Four more cases have no calculated rate. Nearly all the rates are of silanes and germanes, and none is of Mo, W, Ru, Rh or Ir, nor of an exchange between centres, a silylation, an addition to an oxo or a transfer of O.", "In 47 random cases with a rate, most of them small, a separate search from other random starts gave one over ten times higher in 1 (2%), by 300,000 times, and over ten times lower in 2.", "DFT refines only the potential's lowest saddle for a stage, unless that fails. "], "molecules": {"MoI4": {"spin": "triplet", "other_spins_over_it_kJ_mol": {"singlet, as one determinant that mixes spins (⟨S²⟩ is 1.01 in ωB97M-V), so the pure spin's gap can be twice this": {"ωB97M-V": 33.4, "PW6B95-D3(BJ)": 30.6, "PBE0-D3(BJ)": 33.5, "r²SCAN-D4": 39.8}}, "reacting_bonds": ["Mo–I 2.53 Å, order 1.28"], "charges_e": ["Mo +0.34"], "dipole_D": 0.0, "symmetry_number": 12}, "HCOOH": {"spin": "singlet", "reacting_bonds": ["H–O 0.97 Å, order 0.95"], "dipole_D": 1.52, "symmetry_number": 1}, "Mo(HCOO)I3": {"spin": "triplet", "other_spins_over_it_kJ_mol": {"singlet, as one determinant that mixes spins (⟨S²⟩ is 1.00 in ωB97M-V), so the pure spin's gap can be twice this": {"ωB97M-V": 35.1, "PW6B95-D3(BJ)": 31.8, "PBE0-D3(BJ)": 35.1, "r²SCAN-D4": 41.0}}, "reacting_bonds": ["Mo–O 2.00 Å, order 0.69; summed over that group's 2 donor atoms, 1.06"], "charges_e": ["Mo +0.48"], "dipole_D": 2.4, "symmetry_number": 1}, "HI": {"spin": "singlet", "reacting_bonds": ["H–I 1.61 Å, order 0.99"], "dipole_D": 0.51, "symmetry_number": 1}}, "reaction_enthalpy_at_298_K_kJ_mol": {"ωB97M-V": 20.8, "PW6B95-D3(BJ)": 37.7, "PBE0-D3(BJ)": 40.8, "r²SCAN-D4": 28.8, "CCSD(T)": 31.8, "range": "20.0 kJ/mol, 63% of their mean size", "signs": "agree"}, "of_which_zero_point_kJ_mol": -13.2, "reaction_entropy_at_298_K_J_mol_K": -7.1, "ωB97M-V_reaction_free_energy_at_1_bar_kJ_mol": {"100 °C": 23.1, "200 °C": 23.2, "300 °C": 23.0, "400 °C": 22.6}, "paths": [{"whole_spin": "triplet", "tries": 216, "path": "The lowest found. A lower one may exist.", "stages": [{"saddle_between": "the reactants' complex and the products' complex, by descents in DFT", "imaginary_mode_cm-1": "212i", "enthalpy_over_the_free_reactants_at_298_K_kJ_mol": {"ωB97M-V": 29.1, "PW6B95-D3(BJ)": 38.2, "PBE0-D3(BJ)": 34.5, "r²SCAN-D4": 36.1, "range": "9.1 kJ/mol, 26% of their mean size", "signs": "agree"}, "of_which_zero_point_kJ_mol": -11.1, "entropy_at_298_K_J_mol_K": -155.8, "parting": ["Mo–I 2.86 Å, order 0.56", "H–O 1.75 Å, order 0.08"], "forming": ["Mo–O 1.94 Å, order 0.65; summed over that group's 2 donor atoms, 0.69", "H–I 1.65 Å, order 0.86"], "charge_on_the_first_reactants_atoms_e": 0.13, "spin_on_them": 1.93, "structure_Å": "Mo 0.00 0.00 0.00; I -2.45 0.08 -0.70; I 0.89 0.94 -2.24; I -0.88 -1.02 2.52; I 1.11 -2.31 -0.25; O 0.75 1.45 1.04; C 0.39 2.26 2.02; H 1.17 3.01 2.24; O -0.66 2.22 2.63; H -1.20 0.56 2.86"}], "lowest_complexes_found": [{"what": "the reactants' complex", "enthalpy_over_the_free_reactants_at_298_K_kJ_mol": {"ωB97M-V": -52.2, "PW6B95-D3(BJ)": -44.5, "PBE0-D3(BJ)": -45.8, "r²SCAN-D4": -42.0, "range": "10.2 kJ/mol, 22% of their mean size", "signs": "agree"}, "entropy_at_298_K_J_mol_K": -147.5, "parting": ["Mo–I 2.59 Å, order 1.10", "H–O 0.98 Å, order 0.89"], "forming": ["Mo–O 2.27 Å, order 0.26", "H–I 2.61 Å, order 0.09"], "charge_on_the_first_reactants_atoms_e": -0.15, "spin_on_them": 1.96}]}], "rates": {"°C": [100, 200, 300, 400], "log10_rate_constant_cm3_per_molecule_and_s": {"ωB97M-V": [-18.6, -17.6, -16.9, -16.3], "PW6B95-D3(BJ)": [-19.9, -18.6, -17.7, -17.0], "PBE0-D3(BJ)": [-19.4, -18.2, -17.4, -16.8], "r²SCAN-D4": [-19.6, -18.4, -17.5, -16.9], "range": [1.3, 1.0, 0.8, 0.7]}, "ωB97M-V_log10_chance_per_collision": [-9.2, -8.2, -7.5, -7.0], "ωB97M-V_limited_at_300_°C_by": "a saddle", "ωB97M-V_tunnelling_factor_at_the_highest_saddle": [1.0, 1.0, 1.0, 1.0]}, "run_times": ["search over shapes, conformers and spins, with the learned potential OrbMol-v2, 4 runs (2 to 8 atoms): 7 to 36 s each on 4 vCPUs (AMD EPYC, Intel Xeon).", "ωB97X-D3(BJ) relaxations and vibrations, and single points in four functionals, in PySCF, 2 runs (5 to 8 atoms): 7,653 to 11,301 s each on 16 vCPUs (AMD EPYC).", "ωB97X-D3(BJ) relaxations and vibrations, and single points in four functionals, in PySCF, 2 runs (2 to 5 atoms): 11 to 63 s each on 4 vCPUs (AMD EPYC).", "search for a reaction's path, with the learned potential OrbMol-v2, 2 runs (10 atoms): 173 to 383 s each on 16 vCPUs (AMD EPYC, Intel Xeon).", "ωB97X-D3(BJ) saddle search and vibrations, and single points in four functionals, in PySCF (10 atoms): 6,500 s on 16 vCPUs (AMD EPYC).", "ωB97X-D3(BJ) relaxation of a complex, its vibrations, and single points in four functionals, in PySCF (10 atoms): 1,659 s on 16 vCPUs (AMD EPYC).", "CCSD(T) in a triple-zeta basis, and MP2 in that and a quadruple-zeta one, in PySCF, 2 runs (5 to 8 atoms): 5,067 to 16,068 s each on 32 vCPUs (AMD EPYC).", "CCSD(T) in a triple-zeta basis, and MP2 in that and a quadruple-zeta one, in PySCF, 2 runs (2 to 5 atoms): 5 to 26 s each on 4 vCPUs (AMD EPYC)."]}